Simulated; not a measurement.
{"material": "Im-3m W(110) on F-43m ScPtSb(110)", "family": "metals on semiconductors and insulators", "design": {"substrate": "ScPtSb", "film": "W", "fit": 1}, "method": "One abrupt interface between two stoichiometric slabs in vacuum, at 0 K, with the film strained to the substrate. Each crystal was relaxed beforehand in r²SCAN+rVV10 in VASP. The learned potential PET-MAD ranked its faces and endings, and with D3 chose the arrangement, and but for a ferromagnet set the film's thinning and inner displacements and each slab's far face, which DFT holds as they are. r²SCAN+rVV10 in our DFT code (PAW, 480 eV, dipole correction) relaxed up to 6 Å on each side of the interface, and the same atoms of each slab alone, for up to three pairs of endings. The values are those of the pair with the highest work of separation less what its two cuts cost in the potential. Band edges are those of the unstrained bulk crystals in HSE06, plus any spin–orbit shift from r²SCAN in VASP, lined up by the atoms' potentials in each slab's middle, and followed to the interface along any field there.", "check_against_measurements": {"summary": "The barriers were compared with published measurements on 249 pairs, whatever face was measured and with a pair's two barriers related by its measured gap, and were 0.45 eV off for electrons and 0.53 for holes (root mean square), with the largest misses on wide gaps. Their differences between two substrates under one metal beat predicting none, though for electrons only narrowly without the gaps of over 5 eV, but those between two metals on one substrate didn't: they were 0.44 eV off against 0.38, though 70% of those measured at 0.2 eV or more had the right sign. The works were compared with those of 62 pairs, mostly from liquid drops on ceramics or glass and then raised by 28% (the median by which the solid metals' calculated surface energies exceed their liquids' measured surface tensions), and were 0.76 J/m² too high on average, most of all on nitrides, SiC and diamond, and their differences were worse than predicting none (1.04 against 0.54 J/m²). The dipole is unchecked. Where two metals' barriers were calculated to differ by 0.65 eV or more, the measured difference was typically a third of that, so a ranking of metals is the calculation's, and may not hold in real contacts. The 25 electron barriers that were calculated at 0.6 eV or less, with 1.5 eV or more for holes, were 0.5 eV too low on average. About a fifth of the library was added after this comparison: most of its magnets, ordered alloys and semimetals, every crystal of over 24 atoms, and those with Pr, Nd or a noble gas. Eleven electron barriers with those metals, seven of them Cr's, were then 0.77 eV off, or 0.43 without Cr on BN, which was 2.2 eV too low. Three more were stopped unfinished.", "properties": {"electron barrier": {"bar": "missed, with an error in a change of substrate of 0.63 eV, against a bar of 0.40 and 1.31 for predicting no change", "least_change_taken_as_resolved": "0.65 eV"}, "hole barrier": {"bar": "missed, with an error in a change of substrate of 0.80 eV, against a bar of 0.40 and 1.71 for predicting no change", "least_change_taken_as_resolved": "0.8 eV"}}, "failed": {"a barrier's change between two metals on one substrate": "an error of 0.44 eV, against a bar of 0.40 and 0.38 for predicting no change", "work of separation": "an error in a change of 1.04 J/m², against a bar of 0.45 and 0.54 for predicting no change"}}, "warnings": ["Nothing tests whether the two crystals would react, or whether this interface could be grown. Other faces, endings or oxygen contents can give very different values."], "caution": "Some of these results are doubtful; see the notes after them.", "substrate": {"formula": "ScPtSb", "space_group": "F-43m", "lattice_lengths_A": [6.338, 6.338, 6.338], "face": "(110)", "cells_in_the_ending": 1, "outer_planes_before_relaxing": "ScPtSb, ScPtSb at 2.2 Å", "hse06_gap_eV": 0.78, "spin_orbit_coupling_included": true, "bare_ionisation_energy_eV": 4.01, "bare_electron_affinity_eV": 3.23}, "film": {"formula": "W", "space_group": "Im-3m", "lattice_lengths_A": [3.159, 3.159, 3.159], "face": "(110)", "cells_in_the_ending": 1, "outer_planes_before_relaxing": "W, W at 2.2 Å", "bare_work_function_eV": 4.97}, "fit": "4 cells of W(110) on 1 of ScPtSb(110), with [1-10] along [1-10], in 28.4 Å² and 54 atoms; the film is strained by +0.3% and +0.3% in the plane and −0.1% along its normal", "values": {"electron_barrier_eV": 0.62, "hole_barrier_eV": 0.16, "work_of_separation_J_per_m2": 3.8, "shortest_distance_across_A": 2.68, "interface_dipole_eV": 1.12}, "standard_errors": {}, "definitions": {"electron_barrier_eV": "The substrate's conduction edge less the Fermi level.", "hole_barrier_eV": "The Fermi level less the substrate's valence edge.", "work_of_separation_J_per_m2": "The energy to part the interface into two relaxed slabs, with the film still strained.", "shortest_distance_across_A": "The shortest distance between an atom of the substrate and one of the film.", "interface_dipole_eV": "How far joining raises the film's levels against the substrate's, from where a common vacuum level puts them."}, "search": ["the learned potential PET-MAD, with D3's dispersion, relaxed 32 placings, and has a work of separation of 3.92 J/m² for this one", "ScPtSb ends, before relaxing and in one cell of its face, in ScPtSb, ScPtSb at 2.2 Å"], "other_endings": [], "bonding": "shortest distance across 2.68 Å (W–Pt, the film's atom first); contacts within 1.17 times their covalent radii and 0.7 Å of both atoms' shortest: W–Pt 14.1 per nm² at 2.68–3.14 Å, W–Sb 14.1 per nm² at 2.77–3.20 Å, W–Sc 14.1 per nm² at 2.85–3.28 Å", "structure": {"cell_A": [[4.482, 0.0, 0.0], [0.0, 6.338, 0.0], [0.0, 0.0, 48.0]], "symbols": "Sc Pt Sb Sc Pt Sb Sc Pt Sb Sc Pt Sb Sc Pt Sb Sc Pt Sb Sc Pt Sb Sc Pt Sb Sc Pt Sb Sc Pt Sb W W W W W W W W W W W W W W W W W W W W W W W W", "substrate_atoms": 30, "positions_from_the_learned_potential_A": [[2.24, 3.08, 7.42], [0.0, 1.5, 7.51], [2.24, 6.24, 7.14], [0.0, 6.32, 9.56], [2.24, 4.74, 9.57], [0.0, 3.18, 9.58], [2.24, 3.17, 11.81], [0.0, 1.58, 11.81], [2.24, 0.0, 11.81], [0.0, 0.0, 14.05], [2.24, 4.75, 14.05], [0.0, 3.17, 14.05], [2.24, 3.17, 16.29], [0.0, 1.58, 16.29], [2.24, 0.0, 16.29], [0.0, 0.0, 18.53], [2.24, 4.75, 18.53], [0.0, 3.17, 18.53], [2.24, 3.17, 20.77], [0.0, 1.58, 20.77], [2.24, 0.0, 20.77], [0.0, 6.33, 23.0], [2.24, 4.76, 23.02], [4.48, 3.18, 22.99], [2.24, 3.16, 25.22], [4.48, 1.57, 25.18], [2.24, 6.3, 25.27], [0.0, 0.01, 27.42], [2.24, 4.7, 27.6], [0.0, 3.05, 27.49], [4.48, 3.17, 40.85], [4.48, 1.58, 38.71], [4.48, 3.17, 36.49], [4.48, 1.58, 34.26], [0.0, 3.17, 32.01], [4.48, 1.58, 29.84], [2.24, 4.75, 40.85], [2.24, 3.17, 38.71], [2.24, 4.75, 36.49], [2.24, 3.16, 34.25], [2.24, 4.74, 32.01], [2.24, 3.14, 29.81], [4.48, 6.33, 40.85], [4.48, 4.75, 38.71], [4.48, 6.34, 36.49], [4.48, 4.75, 34.25], [0.0, 6.32, 32.05], [4.48, 4.78, 29.8], [2.24, 1.58, 40.85], [2.24, 6.33, 38.71], [2.24, 1.58, 36.49], [2.24, 6.34, 34.26], [2.24, 1.57, 32.04], [2.24, 0.03, 29.86]], "relaxed_positions_A": [[2.24, 3.08, 7.42], [0.0, 1.5, 7.51], [2.24, 6.24, 7.14], [0.0, 6.32, 9.56], [2.24, 4.74, 9.57], [0.0, 3.18, 9.58], [2.24, 3.17, 11.81], [0.0, 1.58, 11.81], [2.24, 0.0, 11.81], [0.0, 0.0, 14.05], [2.24, 4.75, 14.05], [0.0, 3.17, 14.05], [2.24, 3.17, 16.29], [0.0, 1.58, 16.29], [2.24, 0.0, 16.29], [0.0, 0.0, 18.53], [2.24, 4.75, 18.53], [0.0, 3.17, 18.53], [2.24, 3.17, 20.77], [0.0, 1.58, 20.77], [2.24, 0.0, 20.77], [-0.0, 6.32, 23.01], [2.24, 4.75, 23.02], [4.48, 3.17, 23.0], [2.24, 3.15, 25.25], [4.48, 1.58, 25.18], [2.24, 6.3, 25.29], [-0.0, 0.03, 27.46], [2.24, 4.73, 27.63], [-0.0, 3.06, 27.5], [4.48, 3.18, 40.86], [4.48, 1.59, 38.71], [4.48, 3.18, 36.49], [4.48, 1.6, 34.27], [-0.0, 3.19, 32.01], [4.48, 1.61, 29.86], [2.24, 4.76, 40.86], [2.24, 3.18, 38.71], [2.24, 4.76, 36.49], [2.24, 3.18, 34.25], [2.24, 4.76, 32.01], [2.24, 3.13, 29.79], [4.48, 6.35, 40.86], [4.48, 4.76, 38.71], [4.48, 6.35, 36.49], [4.48, 4.76, 34.26], [-0.0, 6.34, 32.05], [4.48, 4.79, 29.84], [2.24, 1.59, 40.86], [2.24, 6.35, 38.71], [2.24, 1.59, 36.49], [2.24, 6.35, 34.26], [2.24, 1.6, 32.05], [2.24, 0.05, 29.85]], "largest_force_eV_per_A": 0.023}, "notes_on_the_results": {"known_limit": "Against measurements of liquid metals on crystals with a gap, this method's works of separation did worse than predicting no change. They are those of ideal, clean faces, and can be many times the measured ones, above all on diamond, SiC and nitrides. Our DFT code often warns that a k-mesh, which is shifted off Γ, lacks the crystal's symmetry. For 107 bulk crystals with that warning, the HSE06 gaps were within 0.1 eV of VASP's. Its effect on the slabs is untested. ", "warnings": ["Alone, the slab of ScPtSb has states deep in its gap, as a face that isn't fully reconstructed does. Its bare levels, the dipole and the work may therefore be far from a real surface's."]}, "run_times": ["structure search with the learned potential PET-MAD and D3 (54 atoms): 78 s on 16 vCPUs (AMD EPYC).", "r²SCAN+rVV10 potentials and edges of a bulk crystal in our DFT code (3 atoms): 5 s on 16 vCPUs (AMD EPYC).", "HSE06 band edges of a bulk crystal in our DFT code (3 atoms): 10 s on 16 vCPUs (AMD EPYC).", "r²SCAN+rVV10 relaxation of a slab in our DFT code, 3 runs (24 to 54 atoms): 41 to 231 s each on 16 vCPUs (AMD EPYC, Intel Xeon).", "r²SCAN+rVV10 single point of a slab in our DFT code, 3 runs (24 to 54 atoms): 19 to 200 s each on 16 vCPUs (AMD EPYC, Intel Xeon)."]}